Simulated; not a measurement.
{"series": "Pairs of B on a site of Si with a defect between the sites in 4H-SiC, at the charge -1", "what_changes": "the partner", "about": "These values are gathered from the members' own records, and the series may have further members that aren't given here. A pair of members is compared in the methods that have both. The methods disagree on it if two put it in opposite orders, each by more than any stated margin, and it's otherwise too close to tell if one is within that margin. Signs are counted likewise. A percentage is null where the mean size is within the margin. Agreement between methods doesn't show that they're right.", "quantities": [{"quantity": "the relaxation volume with the Fermi level tied to the valence band's edge, in Å³", "methods_and_checks": ["Plane-wave PAW DFT, from supercells' stresses, with each method on its own lattice. Against measurements, and as a share of their mean size, HSE06 missed the volumes of 12 dopants in Si, Ge, GaAs and diamond by 20% on average, the pressure shifts of 16 levels in Si, Ge, GaAs and InP by 19%, and the traceless dipoles of 6 defects in Si and diamond by 26%, with every clear sign right. Most of those levels' shifts are largely the band's own. No other host was checked, and so no oxide or nitride."], "members": [{"member": "an interstitial C", "HSE06": 2.0, "DD-r²SCAN": 2.1, "r²SCAN": 2.2}, {"member": "an interstitial H", "HSE06": -0.5, "DD-r²SCAN": -0.4, "r²SCAN": -0.5}, {"member": "an interstitial O", "HSE06": 3.1, "DD-r²SCAN": 3.3, "r²SCAN": 3.3}], "agreement": {"margin": 0.7, "all methods": {"on_each_member's_sign": {"agree": 2, "disagree": 0, "too_close_to_tell": 1}, "on_each_pair's_order": {"agree": 3, "disagree": 0}}, "DD-r²SCAN against HSE06": {"on_each_member's_sign": {"agree": 2, "disagree": 0, "too_close_to_tell": 1}, "on_each_pair's_order": {"agree": 3, "disagree": 0}, "mean_difference": 0.133, "mean_absolute_difference_as_percent_of_the_mean_size": 7.1, "mean_absolute_difference_in_changes_between_members_as_percent_of_their_mean_size": 2.8}, "r²SCAN against HSE06": {"on_each_member's_sign": {"agree": 2, "disagree": 0, "too_close_to_tell": 1}, "on_each_pair's_order": {"agree": 3, "disagree": 0}, "mean_difference": 0.133, "mean_absolute_difference_as_percent_of_the_mean_size": 7.1, "mean_absolute_difference_in_changes_between_members_as_percent_of_their_mean_size": 5.6}}}]}